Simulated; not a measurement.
{"material": "I4/mmm WSi₂(001) on P6₃mc ZnO(10-10)", "family": "metals on semiconductors and insulators", "design": {"substrate": "ZnO", "film": "WSi2", "fit": 1}, "method": "One abrupt interface between two stoichiometric slabs in vacuum, at 0 K, with the film strained to the substrate. Indices are on the axes of each space group's standard setting. Each crystal was relaxed beforehand in r²SCAN+rVV10 in VASP. The learned potential PET-MAD ranked its faces and endings, and with D3 chose the arrangement, and but for magnetic metals and some other magnets set the film's thinning and inner displacements and each slab's far face, which DFT holds as they are. r²SCAN+rVV10 in our DFT code (PAW, 480 eV, dipole correction) relaxed up to 6 Å on each side of the interface, and the same atoms of each slab alone, for up to three pairs of endings. The values are those of the pair with the highest work of separation less the cost of its two cuts, which is the potential's less what the bare slabs gain in DFT. Band edges are those of the unstrained bulk crystals in HSE06, plus any spin–orbit shift from r²SCAN in VASP, lined up by the atoms' potentials in each slab's middle, and followed to the interface along any field there.", "check_against_measurements": {"summary": "The barriers were compared with published measurements on 249 pairs, whatever face was measured and with a pair's two barriers related by its measured gap, and were 0.45 eV off for electrons and 0.53 for holes (root mean square), with the largest misses on wide gaps. Their differences between two substrates under one metal beat predicting none, though for electrons only narrowly without the gaps of over 5 eV, but those between two metals on one substrate didn't: they were 0.44 eV off against 0.38, though 70% of those measured at 0.2 eV or more had the right sign. The works were compared with those of 62 pairs, mostly from liquid drops on ceramics or glass and then raised by 28% (the median by which the solid metals' calculated surface energies exceed their liquids' measured surface tensions), and were 0.76 J/m² too high on average, most of all on nitrides, SiC and diamond, and their differences were worse than predicting none (1.04 against 0.54 J/m²). The dipole is unchecked. Where two metals' barriers were calculated to differ by 0.65 eV or more, the measured difference was typically a third of that, so a ranking of metals is the calculation's, and may not hold in real contacts. The 25 electron barriers that were calculated at 0.6 eV or less, with 1.5 eV or more for holes, were 0.5 eV too low on average. About a fifth of the library was added after this comparison: most of its magnets, ordered alloys and semimetals, every crystal of over 24 atoms, and those with Pr, Nd or a noble gas. Eleven electron barriers with those metals, seven of them Cr's, were then 0.77 eV off, or 0.43 without Cr on BN, which was 2.2 eV too low. Three more were stopped unfinished.", "properties": {"electron barrier": {"bar": "missed, with an error in a change of substrate of 0.63 eV, against a bar of 0.40 and 1.31 for predicting no change", "least_change_taken_as_resolved": "0.65 eV"}, "hole barrier": {"bar": "missed, with an error in a change of substrate of 0.80 eV, against a bar of 0.40 and 1.71 for predicting no change", "least_change_taken_as_resolved": "0.8 eV"}}, "failed": {"a barrier's change between two metals on one substrate": "an error of 0.44 eV, against a bar of 0.40 and 0.38 for predicting no change", "work of separation": "an error in a change of 1.04 J/m², against a bar of 0.45 and 0.54 for predicting no change"}}, "known_limit": "Against measurements of liquid metals on crystals with a gap, this method's works of separation did worse than predicting no change. They are those of ideal, clean faces, and can be many times the measured ones, above all on diamond, SiC and nitrides.", "warnings": ["Nothing tests how far the two crystals would react in time, or whether this interface could be grown. Other faces, endings or oxygen contents can give very different values."], "caution": "Some of these results are doubtful; see the notes after them.", "substrate": {"formula": "ZnO", "space_group": "P6_3mc", "lattice_lengths_A": [3.232, 3.232, 5.202], "face": "(10-10)", "cells_in_the_ending": 1, "outer_planes_before_relaxing": "ZnO, ZnO at 0.9 Å, ZnO at 2.8 Å", "on_the_relaxed_bare_face": "each element's outermost atom lies at a depth of 0.0 Å for O and 0.3 Å for Zn", "hse06_gap_eV": 2.52, "r2scan_rvv10_gap_without_spin_orbit_coupling_eV": 1.19, "spin_orbit_coupling_included": true, "bare_ionisation_energy_eV": 7.07, "bare_electron_affinity_eV": 4.55}, "film": {"formula": "WSi2", "space_group": "I4/mmm", "lattice_lengths_A": [3.204, 3.204, 7.795], "face": "(001)", "cells_in_the_ending": 1, "outer_planes_before_relaxing": "Si, W at 1.3 Å, Si at 2.6 Å", "on_the_relaxed_bare_face": "each element's outermost atom lies at a depth of 0.0 Å for Si and 1.3 Å for W", "note": "The lattice lengths are the unstrained crystal's, and the bare levels the strained film's.", "bare_work_function_eV": 4.65}, "fit": "5 cells of WSi₂(001) on 3 of ZnO(10-10), with [100] along [1-210], in 50.4 Å² and 141 atoms; the film is strained by +0.9% and −2.6% in the plane and +0.4% along its normal", "values": {"electron_barrier_eV": -0.19, "hole_barrier_eV": 2.72, "work_of_separation_J_per_m2": 2.33, "shortest_distance_across_A": 1.71, "interface_dipole_eV": 0.29}, "standard_errors": {"electron_barrier_eV": 0.2, "hole_barrier_eV": 0.2, "interface_dipole_eV": 0.2}, "definitions": {"electron_barrier_eV": "The substrate's conduction edge less the Fermi level.", "hole_barrier_eV": "The Fermi level less the substrate's valence edge.", "work_of_separation_J_per_m2": "The energy to part the interface into two relaxed slabs, with the film still strained.", "shortest_distance_across_A": "The shortest distance between an atom of the substrate and one of the film.", "interface_dipole_eV": "How far joining raises the film's levels against the substrate's, from where a common vacuum level puts them.", "standard_errors": "Rough allowances for tied endings, a field in a slab, charge in r²SCAN's bands or a semimetal's gap on the k-mesh. They aren't statistical, and leave out the method's own error."}, "search": ["the learned potential PET-MAD, with D3's dispersion, relaxed 32 placings, and has a work of separation of 2.38 J/m² for this one", "ZnO ends, before relaxing and in one cell of its face, in ZnO, ZnO at 0.9 Å, ZnO at 2.8 Å", "WSi₂ ends, before relaxing and in one cell of its face, in Si, W at 1.3 Å, Si at 2.6 Å"], "other_endings": [], "bonding": "shortest distance across 1.71 Å (Si–O, the film's atom first); contacts within 1.17 times their covalent radii and 0.7 Å of both atoms' shortest: Si–O 5.9 per nm² at 1.71–1.74 Å, Si–Zn 4.0 per nm² at 2.26–2.27 Å", "structure": {"cell_A": [[3.232, 0.0, 0.0], [0.0, 15.606, 0.0], [0.0, 0.0, 46.08]], "symbols": "Zn O Zn O Zn O Zn O Zn O Zn O Zn O Zn O Zn O Zn O Zn O Zn O Zn O Zn O Zn O Zn O Zn O Zn O Zn O Zn O Zn O Zn O Zn O Zn O Zn O Zn O Zn O Zn O Zn O Zn O Zn O Zn O Zn O Zn O Zn O Zn O Zn O Zn O Zn O Zn O Zn O Zn O Zn O Zn O Zn O Zn O Zn O Zn O Si W Si Si W Si Si W Si Si W Si Si W Si Si W Si Si W Si Si W Si Si W Si Si W Si Si W Si Si W Si Si W Si Si W Si Si W Si", "substrate_atoms": 96, "positions_from_the_learned_potential_A": [[1.61, 15.43, 6.95], [1.61, 3.22, 6.63], [3.23, 2.61, 7.43], [3.23, 0.64, 7.56], [3.23, 15.6, 9.46], [3.23, 3.23, 9.38], [1.62, 2.62, 10.3], [1.61, 0.64, 10.33], [1.62, 0.0, 12.19], [1.62, 3.23, 12.19], [3.23, 2.6, 13.12], [3.23, 0.63, 13.12], [3.23, 0.0, 14.99], [3.23, 3.23, 14.99], [1.62, 2.6, 15.92], [1.62, 0.63, 15.92], [1.62, 0.0, 17.79], [1.62, 3.23, 17.79], [3.23, 2.6, 18.72], [3.23, 0.63, 18.72], [3.23, 0.0, 20.59], [3.23, 3.23, 20.59], [1.62, 2.6, 21.52], [1.62, 0.63, 21.52], [1.62, 15.58, 23.36], [1.62, 3.26, 23.36], [3.23, 2.59, 24.18], [0.0, 0.61, 24.36], [0.0, 15.49, 26.14], [3.23, 3.28, 26.01], [1.61, 2.73, 26.93], [1.62, 0.04, 27.28], [1.61, 5.03, 6.95], [1.61, 8.42, 6.63], [3.23, 7.81, 7.43], [3.23, 5.85, 7.56], [3.23, 5.19, 9.46], [3.23, 8.44, 9.38], [1.62, 7.83, 10.3], [1.61, 5.85, 10.33], [1.62, 5.2, 12.19], [1.62, 8.43, 12.19], [3.23, 7.8, 13.12], [3.23, 5.83, 13.12], [3.23, 5.2, 14.99], [3.23, 8.43, 14.99], [1.62, 7.8, 15.92], [1.62, 5.83, 15.92], [1.62, 5.2, 17.79], [1.62, 8.43, 17.79], [3.23, 7.8, 18.72], [3.23, 5.83, 18.72], [3.23, 5.2, 20.59], [3.23, 8.43, 20.59], [1.62, 7.8, 21.52], [1.62, 5.83, 21.52], [1.61, 5.24, 23.38], [1.62, 8.46, 23.35], [3.23, 7.83, 24.21], [3.23, 5.85, 24.38], [3.23, 5.26, 26.23], [3.23, 8.49, 26.04], [1.61, 7.99, 27.01], [1.62, 5.77, 27.34], [1.61, 10.23, 6.95], [1.61, 13.62, 6.63], [3.23, 13.01, 7.43], [3.23, 11.05, 7.56], [3.23, 10.4, 9.46], [3.23, 13.64, 9.38], [1.62, 13.03, 10.3], [1.61, 11.05, 10.33], [1.62, 10.41, 12.19], [1.62, 13.63, 12.19], [3.23, 13.01, 13.12], [3.23, 11.03, 13.12], [3.23, 10.41, 14.99], [3.23, 13.63, 14.99], [1.62, 13.01, 15.92], [1.62, 11.03, 15.92], [1.62, 10.41, 17.79], [1.62, 13.63, 17.79], [3.23, 13.01, 18.72], [3.23, 11.03, 18.72], [3.23, 10.41, 20.59], [3.23, 13.63, 20.59], [1.62, 13.01, 21.52], [1.62, 11.03, 21.52], [1.61, 10.44, 23.38], [1.62, 13.62, 23.41], [0.0, 12.99, 24.33], [3.23, 11.02, 24.37], [0.0, 10.49, 26.25], [0.01, 13.51, 26.23], [1.62, 13.28, 27.34], [1.62, 11.16, 27.27], [1.62, 11.81, 39.45], [3.23, 13.37, 38.15], [1.61, 11.81, 36.9], [3.23, 13.37, 35.59], [1.61, 11.81, 34.3], [3.23, 13.37, 32.95], [1.61, 11.86, 31.6], [3.23, 13.37, 30.21], [1.61, 11.4, 28.98], [1.62, 8.69, 39.45], [3.23, 10.25, 38.15], [1.61, 8.69, 36.9], [3.23, 10.25, 35.59], [1.61, 8.69, 34.3], [3.23, 10.27, 33.0], [1.61, 8.67, 31.73], [3.23, 10.21, 30.48], [1.62, 8.66, 29.18], [1.62, 5.57, 39.45], [3.23, 7.13, 38.15], [1.61, 5.57, 36.9], [3.23, 7.13, 35.59], [1.61, 5.57, 34.3], [3.23, 7.13, 33.01], [1.61, 5.57, 31.71], [3.23, 7.12, 30.48], [1.61, 5.61, 29.08], [1.62, 2.45, 39.45], [3.23, 4.01, 38.15], [1.61, 2.45, 36.9], [3.23, 4.01, 35.59], [1.61, 2.45, 34.3], [3.23, 4.01, 33.0], [1.61, 2.47, 31.71], [3.23, 4.04, 30.44], [1.62, 2.47, 29.16], [1.62, 14.93, 39.45], [3.23, 0.89, 38.15], [1.61, 14.93, 36.9], [3.23, 0.89, 35.59], [1.61, 14.93, 34.3], [3.23, 0.87, 32.99], [1.61, 14.88, 31.59], [3.23, 0.92, 30.47], [1.61, 15.3, 28.97]], "relaxed_positions_A": [[1.61, 15.43, 6.95], [1.61, 3.22, 6.63], [3.23, 2.61, 7.43], [3.23, 0.64, 7.56], [3.23, 15.6, 9.46], [3.23, 3.23, 9.38], [1.62, 2.62, 10.3], [1.61, 0.64, 10.33], [1.62, 0.0, 12.19], [1.62, 3.23, 12.19], [3.23, 2.6, 13.12], [3.23, 0.63, 13.12], [3.23, 0.0, 14.99], [3.23, 3.23, 14.99], [1.62, 2.6, 15.92], [1.62, 0.63, 15.92], [1.62, 0.0, 17.79], [1.62, 3.23, 17.79], [3.23, 2.6, 18.72], [3.23, 0.63, 18.72], [3.23, 0.0, 20.59], [3.23, 3.23, 20.59], [1.62, 2.6, 21.52], [1.62, 0.63, 21.52], [1.62, 15.6, 23.38], [1.62, 3.26, 23.35], [3.23, 2.6, 24.21], [0.0, 0.63, 24.4], [0.0, 15.51, 26.19], [3.23, 3.35, 26.0], [1.61, 2.79, 26.94], [1.62, -0.1, 27.35], [1.61, 5.03, 6.95], [1.61, 8.42, 6.63], [3.23, 7.81, 7.43], [3.23, 5.85, 7.56], [3.23, 5.19, 9.46], [3.23, 8.44, 9.38], [1.62, 7.83, 10.3], [1.61, 5.85, 10.33], [1.62, 5.2, 12.19], [1.62, 8.43, 12.19], [3.23, 7.8, 13.12], [3.23, 5.83, 13.12], [3.23, 5.2, 14.99], [3.23, 8.43, 14.99], [1.62, 7.8, 15.92], [1.62, 5.83, 15.92], [1.62, 5.2, 17.79], [1.62, 8.43, 17.79], [3.23, 7.8, 18.72], [3.23, 5.83, 18.72], [3.23, 5.2, 20.59], [3.23, 8.43, 20.59], [1.62, 7.8, 21.52], [1.62, 5.83, 21.52], [1.62, 5.24, 23.4], [1.62, 8.47, 23.34], [3.23, 7.84, 24.21], [3.23, 5.87, 24.39], [3.23, 5.3, 26.25], [3.23, 8.5, 26.03], [1.61, 8.04, 27.03], [1.61, 5.78, 27.37], [1.61, 10.23, 6.95], [1.61, 13.62, 6.63], [3.23, 13.01, 7.43], [3.23, 11.05, 7.56], [3.23, 10.4, 9.46], [3.23, 13.64, 9.38], [1.62, 13.03, 10.3], [1.61, 11.05, 10.33], [1.62, 10.41, 12.19], [1.62, 13.63, 12.19], [3.23, 13.01, 13.12], [3.23, 11.03, 13.12], [3.23, 10.41, 14.99], [3.23, 13.63, 14.99], [1.62, 13.01, 15.92], [1.62, 11.03, 15.92], [1.62, 10.41, 17.79], [1.62, 13.63, 17.79], [3.23, 13.01, 18.72], [3.23, 11.03, 18.72], [3.23, 10.41, 20.59], [3.23, 13.63, 20.59], [1.62, 13.01, 21.52], [1.62, 11.03, 21.52], [1.62, 10.43, 23.39], [1.62, 13.64, 23.39], [0.0, 12.98, 24.3], [3.23, 11.02, 24.39], [-0.0, 10.48, 26.28], [0.01, 13.53, 26.16], [1.62, 13.28, 27.26], [1.62, 11.2, 27.28], [1.62, 11.81, 39.52], [3.23, 13.37, 38.22], [1.62, 11.81, 36.97], [3.23, 13.37, 35.66], [1.61, 11.81, 34.36], [3.23, 13.37, 33.0], [1.61, 11.87, 31.65], [3.22, 13.36, 30.21], [1.62, 11.4, 29.01], [1.62, 8.69, 39.52], [3.23, 10.25, 38.22], [1.62, 8.69, 36.97], [3.23, 10.25, 35.66], [1.61, 8.69, 34.36], [3.23, 10.27, 33.05], [1.61, 8.66, 31.77], [3.23, 10.21, 30.52], [1.61, 8.69, 29.2], [1.62, 5.57, 39.52], [3.23, 7.13, 38.22], [1.62, 5.56, 36.97], [3.23, 7.12, 35.66], [1.61, 5.57, 34.36], [3.23, 7.12, 33.06], [1.61, 5.56, 31.77], [3.23, 7.09, 30.53], [1.61, 5.59, 29.11], [1.62, 2.44, 39.52], [3.23, 4.01, 38.22], [1.62, 2.44, 36.97], [3.23, 4.0, 35.66], [1.61, 2.44, 34.36], [3.23, 4.01, 33.05], [1.61, 2.48, 31.75], [3.23, 4.04, 30.46], [1.61, 2.44, 29.17], [1.62, 14.93, 39.52], [3.23, 0.88, 38.22], [1.62, 14.93, 36.97], [3.23, 0.88, 35.66], [1.61, 14.93, 34.36], [3.23, 0.86, 33.04], [1.61, 14.87, 31.65], [3.23, 0.92, 30.53], [1.62, 15.25, 29.04]], "largest_force_eV_per_A": 0.071}, "notes_on_the_results": {"warnings": ["The Fermi level has reached r²SCAN's own conduction band, whose carriers hold it back, so the barriers are less sure. The edges are read just behind the relaxed atoms.", "A negative barrier's size isn't reliable, since the edges were corrected after the charge had settled, and the k-mesh misses the band's extremum. It means that there is little or no barrier, and that the other is about the gap."]}, "run_times": ["structure search with the learned potential PET-MAD and D3 (141 atoms): 344 s on 16 vCPUs (AMD EPYC).", "r²SCAN+rVV10 potentials and edges of a bulk crystal in our DFT code (4 atoms): 4 s on 16 vCPUs (AMD EPYC).", "HSE06 band edges of a bulk crystal in our DFT code (4 atoms): 13 s on 16 vCPUs (Intel Xeon).", "r²SCAN+rVV10 relaxation of a slab in our DFT code, 3 runs (45 to 141 atoms): 46 to 425 s each on 16 vCPUs (AMD EPYC).", "r²SCAN+rVV10 single point of a slab in our DFT code, 3 runs (45 to 141 atoms): 30 to 289 s each on 16 vCPUs (AMD EPYC)."]}